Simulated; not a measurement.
{"series": "Adsorption of the compounds SiX4 on bare Cu₂O(111), beyond DFT", "what_changes": "the ligands", "about": "These values are gathered from the members' own records, and the series may have further members that aren't given here. A pair of members is compared in the methods that have both. The methods disagree on it if two put it in opposite orders, each by more than any stated margin, and it's otherwise too close to tell if one is within that margin. Signs are counted likewise. A percentage is null where the mean size is within the margin. Agreement between methods doesn't show that they're right.", "quantities": [{"quantity": "adsorption energy, in eV", "methods_and_checks": ["Plane-wave PAW DFT, with one adsorbate in a periodic slab's cell. A learned potential proposed the poses, r²SCAN+rVV10 relaxed the best, and the other functionals took its lowest structure, which they relaxed again on metals and left as it was elsewhere, so another form may be lower in them. Each value is for the lowest structure found in which the adsorbate stays whole, counted from the clean slab and the free adsorbate, and is negative for binding. A member that reacted in every start, or in effect in its lowest structure, is missing. Reactions weren't searched for and no barrier was calculated, so a member with no remark on a lower product may be only metastable too. Members can also differ in their cell, as each one's coverage shows, and unlike surfaces in their slab's thickness and in how fully they're ended. The methods beyond DFT are single points on r²SCAN+rVV10's structures. The RPA takes the whole slab and PBEsol's orbitals, and rSE adds renormalised single excitations. A CCSD(T)-corrected value is RPA+rSE's on the slab, or failing that r²SCAN+rVV10's, plus CCSD(T)'s difference from it on a capped cluster."], "members": [{"member": "SiH4", "note": "0.8 per nm²; H bonded to the surface's Cu at 1.54 Å; counted from a metastable form of the clean slab; in r²SCAN+rVV10 its class is unchecked against measurements; its own record has a doubt; in RPA+rSE its class is unchecked against measurements; a value beyond DFT has a doubt. ", "RPA+rSE": -0.96, "RPA": -0.52, "r²SCAN+rVV10": -0.82, "rev-vdW-DF2": -0.68, "RPBE-D3": -0.85, "HSE06-D3": -0.9, "ωB97M-V": -0.79}, {"member": "SiCl4", "note": "0.8 per nm²; Si bonded to the surface's O at 1.62 Å, with 1 Cu–O bond of the slab opened; counted from a metastable form of the clean slab; in r²SCAN+rVV10 its class is unchecked against measurements; its own record has a doubt; in RPA+rSE its class is unchecked against measurements; a value beyond DFT has a doubt. ", "RPA+rSE": -2.04, "RPA": -0.1, "r²SCAN+rVV10": -1.05, "rev-vdW-DF2": -0.87, "RPBE-D3": -0.98, "HSE06-D3": -0.79, "ωB97M-V": -0.27}], "agreement": {"margin": 0.05, "all methods": {"on_each_member's_sign": {"agree": 2, "disagree": 0}, "on_each_pair's_order": {"agree": 0, "disagree": 1}}, "RPA against RPA+rSE": {"on_each_member's_sign": {"agree": 2, "disagree": 0}, "on_each_pair's_order": {"agree": 0, "disagree": 1}, "mean_difference": 1.19, "mean_absolute_difference_as_percent_of_the_mean_size": 79.3, "mean_absolute_difference_in_changes_between_members_as_percent_of_their_mean_size": 138.9}, "r²SCAN+rVV10 against RPA+rSE": {"on_each_member's_sign": {"agree": 2, "disagree": 0}, "on_each_pair's_order": {"agree": 1, "disagree": 0}, "mean_difference": 0.565, "mean_absolute_difference_as_percent_of_the_mean_size": 37.7, "mean_absolute_difference_in_changes_between_members_as_percent_of_their_mean_size": 78.7}, "rev-vdW-DF2 against RPA+rSE": {"on_each_member's_sign": {"agree": 2, "disagree": 0}, "on_each_pair's_order": {"agree": 1, "disagree": 0}, "mean_difference": 0.725, "mean_absolute_difference_as_percent_of_the_mean_size": 48.3, "mean_absolute_difference_in_changes_between_members_as_percent_of_their_mean_size": 82.4}, "RPBE-D3 against RPA+rSE": {"on_each_member's_sign": {"agree": 2, "disagree": 0}, "on_each_pair's_order": {"agree": 1, "disagree": 0}, "mean_difference": 0.585, "mean_absolute_difference_as_percent_of_the_mean_size": 39.0, "mean_absolute_difference_in_changes_between_members_as_percent_of_their_mean_size": 88.0}, "HSE06-D3 against RPA+rSE": {"on_each_member's_sign": {"agree": 2, "disagree": 0}, "on_each_pair's_order": {"agree": 0, "disagree": 1}, "mean_difference": 0.655, "mean_absolute_difference_as_percent_of_the_mean_size": 43.7, "mean_absolute_difference_in_changes_between_members_as_percent_of_their_mean_size": 110.2}, "ωB97M-V against RPA+rSE": {"on_each_member's_sign": {"agree": 2, "disagree": 0}, "on_each_pair's_order": {"agree": 0, "disagree": 1}, "mean_difference": 0.97, "mean_absolute_difference_as_percent_of_the_mean_size": 64.7, "mean_absolute_difference_in_changes_between_members_as_percent_of_their_mean_size": 148.1}}}]}